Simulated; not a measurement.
{"formula": "In7S10", "space_group": "R32", "property": "Raman spectrum", "method": {"name": "harmonic modes at Γ, from force constants by displacements in r²SCAN+rVV10, and Born charges and Raman tensors by perturbation theory in r²SCAN, with Placzek's formula for a powder's areas at 532 nm and 300 K, off resonance", "program": "The DFT code, with our own scripts for the modes, their symmetries and their areas", "known_error": "In our tests on 40 insulators, half of 110 measured Raman lines were met within 1.4%, and nine in ten within 7%; the line of largest area was the one that is measured strongest in 8 of 10 crystals (whose spectra we took from memory), and no efficiency was set against a measured one."}, "notes": ["Strongest means of largest area. Widths aren't calculated, and a narrow line may stand taller.", "Only a few kinds of bond are examined in naming a mode's motion, so it may also stretch others.", "Polar modes are given at their transverse frequencies, with only the Raman area that is scattered within about 15 cm⁻¹ of those. Their longitudinal and oblique waves scatter at other frequencies, and are left out of the lines, the total and the shares.", "Stability away from Γ wasn't calculated.", "The remaining notes are on the crystal's structure and ground state.", "The gap in r²SCAN+rVV10 is typically 20 to 30% too narrow, by our tests."], "caution": "Some of these results are doubtful; see the notes after them.", "structure": {"cell": {"a": 13.329, "c": 17.435}, "sites": [["In", "6c", 0, 0, 0.0782], ["In", "18f", -0.0034, 0.5718, 0.7475], ["In", "18f", 0.0937, 0.8954, 0.27], ["S", "6c", 0, 0, 0.3274], ["S", "9d", 0.3963, 0, 0], ["S", "9e", 0.8336, 0, 0.5], ["S", "18f", 0.0342, 0.5759, 0.3948], ["S", "18f", 0.0482, 0.1934, 0.1324]], "relaxed_in": "r²SCAN+rVV10", "starting_structure": "a guess, made by putting other elements into another crystal's structure, and relaxing or resizing it with learned potentials"}, "values": {"lines_allowed_by_symmetry": 49, "strongest_line_cm-1": 229, "strongest_line_percent_of_area": 15, "strongest_line_efficiency_1e-9_per_cm_per_sr": 740, "total_efficiency_1e-9_per_cm_per_sr": 4800, "lines": [{"frequency_cm-1": 43, "symmetry": "A1", "area_percent_of_strongest": null, "kinetic_energy_and_motion": "In 74%, S 26%"}, {"frequency_cm-1": 44, "symmetry": "E", "area_percent_of_strongest": null, "kinetic_energy_and_motion": "In 79%, S 21%"}, {"frequency_cm-1": 47, "symmetry": "E", "area_percent_of_strongest": null, "kinetic_energy_and_motion": "In 73%, S 27%"}, {"frequency_cm-1": 52, "symmetry": "E", "area_percent_of_strongest": 17, "kinetic_energy_and_motion": "In 82%, S 18%"}, {"frequency_cm-1": 57, "symmetry": "E", "area_percent_of_strongest": 7, "kinetic_energy_and_motion": "In 80%, S 20%"}, {"frequency_cm-1": 61, "symmetry": "A1", "area_percent_of_strongest": 8, "kinetic_energy_and_motion": "In 77%, S 23%"}, {"frequency_cm-1": 64, "symmetry": "E", "area_percent_of_strongest": 19, "kinetic_energy_and_motion": "In 60%, S 40%"}, {"frequency_cm-1": 69, "symmetry": "E", "area_percent_of_strongest": 7, "kinetic_energy_and_motion": "In 71%, S 29%"}, {"frequency_cm-1": 72, "symmetry": "E", "area_percent_of_strongest": 7, "kinetic_energy_and_motion": "In 55%, S 45%"}, {"frequency_cm-1": 77, "symmetry": "E", "area_percent_of_strongest": 8, "kinetic_energy_and_motion": "In 69%, S 31%"}, {"frequency_cm-1": 80, "symmetry": "E", "area_percent_of_strongest": 6, "kinetic_energy_and_motion": "In 74%, S 26%"}, {"frequency_cm-1": 82, "symmetry": "A1", "area_percent_of_strongest": 73, "kinetic_energy_and_motion": "In 84%, S 16%"}, {"frequency_cm-1": 87, "symmetry": "E", "area_percent_of_strongest": 9, "kinetic_energy_and_motion": "In 65%, S 35%"}, {"frequency_cm-1": 92, "symmetry": "A1", "area_percent_of_strongest": 6, "kinetic_energy_and_motion": "In 70%, S 30%"}, {"frequency_cm-1": 92, "symmetry": "E", "area_percent_of_strongest": 12, "kinetic_energy_and_motion": "In 78%, S 22%"}, {"frequency_cm-1": 99, "symmetry": "E", "area_percent_of_strongest": 3, "kinetic_energy_and_motion": "S 62%, In 38%"}, {"frequency_cm-1": 104, "symmetry": "E", "area_percent_of_strongest": 11, "kinetic_energy_and_motion": "In 75%, S 25%"}, {"frequency_cm-1": 110, "symmetry": "E", "area_percent_of_strongest": 4, "kinetic_energy_and_motion": "In 73%, S 27%"}, {"frequency_cm-1": 117, "symmetry": "A1", "area_percent_of_strongest": 8, "kinetic_energy_and_motion": "In 75%, S 25%"}, {"frequency_cm-1": 129, "symmetry": "A1", "area_percent_of_strongest": 14, "kinetic_energy_and_motion": "In 77%, S 23%"}, {"frequency_cm-1": 131, "symmetry": "E", "area_percent_of_strongest": "<1", "kinetic_energy_and_motion": "In 73%, S 27%"}, {"frequency_cm-1": 178, "symmetry": "A1", "area_percent_of_strongest": 45, "kinetic_energy_and_motion": "In 72%, S 28%"}, {"frequency_cm-1": 229, "symmetry": "A1", "area_percent_of_strongest": 100, "kinetic_energy_and_motion": "S 74%, In 26%"}, {"frequency_cm-1": 236, "symmetry": "E", "area_percent_of_strongest": "<1", "kinetic_energy_and_motion": "S 83%, In 17%; stretches In–S"}, {"frequency_cm-1": 241, "symmetry": "E", "area_percent_of_strongest": 1, "kinetic_energy_and_motion": "S 76%, In 24%; stretches In–S"}, {"frequency_cm-1": 243, "symmetry": "A1", "area_percent_of_strongest": "<1", "kinetic_energy_and_motion": "S 64%, In 36%"}, {"frequency_cm-1": 246, "symmetry": "E", "area_percent_of_strongest": 1, "kinetic_energy_and_motion": "S 86%; stretches In–S"}, {"frequency_cm-1": 249, "symmetry": "E", "area_percent_of_strongest": 6, "kinetic_energy_and_motion": "S 82%, In 18%; stretches In–S"}, {"frequency_cm-1": 253, "symmetry": "A1", "area_percent_of_strongest": 31, "kinetic_energy_and_motion": "S 86%; stretches In–S"}, {"frequency_cm-1": 263, "symmetry": "E", "area_percent_of_strongest": "<1", "kinetic_energy_and_motion": "S 86%; stretches In–S"}, {"frequency_cm-1": 266, "symmetry": "E", "area_percent_of_strongest": 6, "kinetic_energy_and_motion": "S 81%, In 19%; stretches In–S"}, {"frequency_cm-1": 269, "symmetry": "A1", "area_percent_of_strongest": 52, "kinetic_energy_and_motion": "S 89%; stretches In–S"}, {"frequency_cm-1": 281, "symmetry": "E", "area_percent_of_strongest": "<1", "kinetic_energy_and_motion": "S 85%, In 15%; stretches In–S"}, {"frequency_cm-1": 289, "symmetry": "E", "area_percent_of_strongest": 5, "kinetic_energy_and_motion": "S 85%, In 15%; stretches In–S"}, {"frequency_cm-1": 297, "symmetry": "E", "area_percent_of_strongest": "<1", "kinetic_energy_and_motion": "S 92%; stretches In–S"}, {"frequency_cm-1": 298, "symmetry": "A1", "area_percent_of_strongest": 78, "kinetic_energy_and_motion": "S 88%; stretches In–S"}, {"frequency_cm-1": 299, "symmetry": "E", "area_percent_of_strongest": 2, "kinetic_energy_and_motion": "S 89%; stretches In–S"}, {"frequency_cm-1": 305, "symmetry": "E", "area_percent_of_strongest": "<1", "kinetic_energy_and_motion": "S 88%; stretches In–S"}, {"frequency_cm-1": 306, "symmetry": "A1", "area_percent_of_strongest": 2, "kinetic_energy_and_motion": "S 92%; stretches In–S"}, {"frequency_cm-1": 310, "symmetry": "E", "area_percent_of_strongest": "<1", "kinetic_energy_and_motion": "S 86%; stretches In–S"}, {"frequency_cm-1": 313, "symmetry": "E", "area_percent_of_strongest": "<1", "kinetic_energy_and_motion": "S 84%, In 16%; stretches In–S"}, {"frequency_cm-1": 318, "symmetry": "A1", "area_percent_of_strongest": 52, "kinetic_energy_and_motion": "S 77%, In 23%; stretches In–S"}, {"frequency_cm-1": 321, "symmetry": "E", "area_percent_of_strongest": 7, "kinetic_energy_and_motion": "S 90%; stretches In–S"}, {"frequency_cm-1": 329, "symmetry": "E", "area_percent_of_strongest": 3, "kinetic_energy_and_motion": "S 76%, In 24%; stretches In–S"}, {"frequency_cm-1": 336, "symmetry": "E", "area_percent_of_strongest": 7, "kinetic_energy_and_motion": "S 78%, In 22%; stretches In–S"}, {"frequency_cm-1": 336, "symmetry": "A1", "area_percent_of_strongest": "<1", "kinetic_energy_and_motion": "S 86%; stretches In–S"}, {"frequency_cm-1": 341, "symmetry": "A1", "area_percent_of_strongest": 16, "kinetic_energy_and_motion": "S 75%, In 25%; stretches In–S"}, {"frequency_cm-1": 346, "symmetry": "E", "area_percent_of_strongest": 7, "kinetic_energy_and_motion": "S 83%, In 17%; stretches In–S"}, {"frequency_cm-1": 365, "symmetry": "E", "area_percent_of_strongest": 10, "kinetic_energy_and_motion": "S 87%; stretches In–S"}], "optical_modes_by_where_symmetry_allows_them": {"Raman": "16A1", "infrared": "17A2", "Raman and infrared": "33E"}, "mean_electronic_permittivity": 5.43}, "ground_state": {"method": "r²SCAN+rVV10", "program": "dft", "energy_above_hull_meV_per_atom": 64, "magnetic_order": "none"}, "notes_on_the_results": {"notes": ["Its lines under 50 cm⁻¹ aren't counted among the strongest, in the shares or in the efficiencies. They lie close to the laser's own line, and their areas go nearly as the inverse square of an unsure frequency. As calculated, and in percent of the strongest line above 50 cm⁻¹, those areas are 38 at 43, 3 at 44 and 28 at 47 cm⁻¹.", "The line at 298 cm⁻¹ is 78% as strong as the strongest, so the calculation's error could make them change places.", "In the vibration at 229 cm⁻¹, with the largest move of an atom taken as 0.1 Å, the first-order changes of length include −0.03 to +0.05 Å for In–S (2.40 to 2.57 Å long, and changing most at 2.50) and −0.06 Å for In–In (2.73 Å long).", "For the three strongest lines above 50 cm⁻¹, the sites with at least 15% of the kinetic energy are: S1 (32%) and S5 (26%) in the A1 line at 229 cm⁻¹; S4 (49%) and S5 (30%) in the A1 line at 298 cm⁻¹; In2 (66%) and In3 (19%) in the A1 line at 82 cm⁻¹. An element's sites are numbered in the structure's order.", "With a least direct gap of only 2.09 eV in r²SCAN+rVV10, the Raman strengths are rough, and in our test a gap of 1.2 eV gave ZnO the wrong strongest line. They grow fast as a gap narrows, so any error in the gap shows in them, and a laser of 2.33 eV that is near the real gap, or above it, gives other strengths, by resonance."]}, "run_times": {"this_property": ["r²SCAN+rVV10 finite-difference Γ-point phonons with their ground state (34 atoms, 3×3×3 k-mesh): 11 min on 16 vCPUs (Intel Xeon).", "r²SCAN DFPT permittivity and Born charges with their ground state (34 atoms, 3×3×3 k-mesh, further k-points of its own for the field's response): 52 s on 16 vCPUs (AMD EPYC).", "r²SCAN DFPT Raman tensors and χ⁽²⁾ with their ground state (34 atoms, 3×3×3 k-mesh, further k-points of its own for the field's response): 8.3 min on 16 vCPUs (AMD EPYC).", "Together these used 5.4 vCPU-hours."]}}